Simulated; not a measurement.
{"formula": "Ag2Pd(SO4)2", "space_group": "P-1", "property": "Bader charges", "method": {"name": "r²SCAN, with Bader's analysis of the density", "program": "our DFT code", "known_error": "In our tests on over 100 crystals, our DFT code's and VASP's mean charges of an element differed by 0.01 e in the median, and by about 0.3 e at most, in perchlorates, where our DFT code's match a calculation with all the electrons."}, "notes": ["Sites are numbered by element in the order of the structure's list, and are given only where an element's atoms differ by 0.05 e or more.", "A Bader charge is not an oxidation state: in a salt it's usually smaller, and in an alloy it also counts how the atoms share the space.", "Our own script averages the atoms' charges, and gives any maximum of the density on a bond between two like atoms of a non-metal or metalloid to those atoms.", "The remaining notes are on the crystal's structure and ground state.", "r²SCAN puts Cu's and Ag's filled d levels too high, so such a compound's gap is typically 0.8 to 1.5 eV too narrow, and can close."], "values": {"mean_charges_e": {"Ag": 0.8, "Pd": 1.01, "S": 4.02, "O": -1.33}, "charges_of_unlike_sites_e": {"O1": -1.37, "O2": -1.28, "O3": -1.28, "O4": -1.38}, "mean_basin_volumes_Å3": {"Ag": 20.0, "Pd": 18.7, "S": 3.6, "O": 14.3}}, "structure": {"cell": {"a": 4.804, "b": 6.23, "c": 6.906, "alpha": 75.17, "beta": 83.06, "gamma": 67.78}, "sites": [["Ag", "2i", 0.3355, 0.2907, 0.2975], ["Pd", "1a", 0, 0, 0], ["S", "2i", 0.3825, 0.3004, 0.7842], ["O", "2i", 0.2175, 0.549, 0.6911], ["O", "2i", 0.2296, 0.2196, 0.9794], ["O", "2i", 0.32, 0.7069, 0.1554], ["O", "2i", 0.4257, 0.1389, 0.653]], "relaxed_in": "r²SCAN", "starting_structure": "a guess, made by putting other elements into another crystal's structure, and relaxing or resizing it with learned potentials"}, "ground_state": {"method": "r²SCAN", "program": "our DFT code", "energy_above_hull_meV_per_atom": 0, "magnetic_order": "none"}, "notes_on_the_results": {"notes": ["The basins leave out 3% of the cell, where the density is under 0.001 electrons per bohr³."]}, "run_times": {"this_property": ["Our DFT code, r²SCAN single point with Bader charges (13 atoms, 240 k-points): 15 s on 16 vCPUs (AMD EPYC)."]}}